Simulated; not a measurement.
{"series": "Adsorption of the compounds MCl4 on hydroxylated bixbyite In₂O₃(111), with 3.4 bridging OH per nm²", "what_changes": "the central atom M", "about": "These values are gathered from the members' own records, and the series may have further members that aren't given here. A pair of members is compared in the methods that have both. The methods disagree on it if two put it in opposite orders, each by more than any stated margin, and it's otherwise too close to tell if one is within that margin. Signs are counted likewise. A percentage is null where the mean size is within the margin. Agreement between methods doesn't show that they're right.", "quantities": [{"quantity": "adsorption energy, in eV", "methods_and_checks": ["Plane-wave PAW DFT, with one adsorbate in a periodic slab's cell. A learned potential proposed the poses, r²SCAN+rVV10 relaxed the best, and the other functionals took its lowest structure, which they relaxed again on metals and left as it was elsewhere, so another form may be lower in them. Each value is for the lowest structure found in which the adsorbate stays whole, counted from the clean slab and the free adsorbate, and is negative for binding. A member that reacted in every start, or in effect in its lowest structure, is missing. Reactions weren't searched for and no barrier was calculated, so a member with no remark on a lower product may be only metastable too. Members can also differ in their cell, as each one's coverage shows, and unlike surfaces in their slab's thickness and in how fully they're ended."], "members": [{"member": "SiCl4", "note": "0.6 per nm²; Si bonded to the surface's O at 1.62 Å, hydrogen-bonded, with 1 Si–Cl bond much stretched, with 1 In–O bond of the slab opened; the search also met a lower product of a reaction, at -2.89 eV in r²SCAN+rVV10; its class is unchecked against measurements; its own record has a doubt", "r²SCAN+rVV10": -1.51, "rev-vdW-DF2": -1.19, "RPBE-D3": -1.05, "HSE06-D3": -1.73, "ωB97M-V": -1.55}, {"member": "TiCl4", "note": "0.6 per nm²; Ti bonded to the surface's O at 1.67 Å, hydrogen-bonded, with 1 In–O and 1 O–H bonds of the slab opened; its class is unchecked against measurements", "r²SCAN+rVV10": -2.78, "rev-vdW-DF2": -2.09, "RPBE-D3": -1.98, "HSE06-D3": -3.07, "ωB97M-V": -2.99}, {"member": "ZrCl4", "note": "0.6 per nm²; Zr bonded to the surface's O at 2.03 Å, hydrogen-bonded, with 2 In–O bonds of the slab opened; the search also met a lower product of a reaction, at -3.49 eV in r²SCAN+rVV10; its class is unchecked against measurements", "r²SCAN+rVV10": -3.0, "rev-vdW-DF2": -2.34, "RPBE-D3": -2.07, "HSE06-D3": -3.25, "ωB97M-V": -3.23}, {"member": "HfCl4", "note": "0.6 per nm²; Hf bonded to the surface's O at 2.02 Å, hydrogen-bonded, with 2 In–O bonds of the slab opened; the search also met a lower product of a reaction, at -3.58 eV in r²SCAN+rVV10; its class is unchecked against measurements", "r²SCAN+rVV10": -3.09, "rev-vdW-DF2": -2.41, "RPBE-D3": -2.12, "HSE06-D3": -3.31, "ωB97M-V": -3.3}], "agreement": {"margin": 0.05, "all methods": {"on_each_member's_sign": {"agree": 4, "disagree": 0}, "on_each_pair's_order": {"agree": 5, "disagree": 0, "too_close_to_tell": 1}}, "rev-vdW-DF2 against r²SCAN+rVV10": {"on_each_member's_sign": {"agree": 4, "disagree": 0}, "on_each_pair's_order": {"agree": 6, "disagree": 0}, "mean_difference": 0.587, "mean_absolute_difference_as_percent_of_the_mean_size": 22.6, "mean_absolute_difference_in_changes_between_members_as_percent_of_their_mean_size": 22.8}, "RPBE-D3 against r²SCAN+rVV10": {"on_each_member's_sign": {"agree": 4, "disagree": 0}, "on_each_pair's_order": {"agree": 5, "disagree": 0, "too_close_to_tell": 1}, "mean_difference": 0.79, "mean_absolute_difference_as_percent_of_the_mean_size": 30.4, "mean_absolute_difference_in_changes_between_members_as_percent_of_their_mean_size": 33.5}, "HSE06-D3 against r²SCAN+rVV10": {"on_each_member's_sign": {"agree": 4, "disagree": 0}, "on_each_pair's_order": {"agree": 6, "disagree": 0}, "mean_difference": -0.245, "mean_absolute_difference_as_percent_of_the_mean_size": 9.4, "mean_absolute_difference_in_changes_between_members_as_percent_of_their_mean_size": 4.8}, "ωB97M-V against r²SCAN+rVV10": {"on_each_member's_sign": {"agree": 4, "disagree": 0}, "on_each_pair's_order": {"agree": 6, "disagree": 0}, "mean_difference": -0.173, "mean_absolute_difference_as_percent_of_the_mean_size": 6.6, "mean_absolute_difference_in_changes_between_members_as_percent_of_their_mean_size": 11.5}}}]}